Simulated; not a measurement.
{"formula": "Li3BaReN3", "space_group": "R-3", "property": "Bader charges", "method": {"name": "r²SCAN, with Bader's analysis of the density", "program": "our DFT code", "known_error": "In our tests on over 100 crystals, our DFT code's and VASP's mean charges of an element differed by 0.01 e in the median, and by about 0.3 e at most, in perchlorates, where our DFT code's match a calculation with all the electrons."}, "notes": ["A Bader charge is not an oxidation state: in a salt it's usually smaller, and in an alloy it also counts how the atoms share the space.", "Our own script averages the atoms' charges, and gives any maximum of the density on a bond between two like atoms of a non-metal or metalloid to those atoms.", "The values leave out spin–orbit coupling."], "structure": {"cell": {"a": 5.944, "c": 20.139}, "sites": [["Li", "18f", 0.0255, 0.3943, 0.3675], ["Ba", "6c", 0, 0, 0.1634], ["Re", "6c", 0, 0, 0.4372], ["N", "18f", 0.0049, 0.2955, 0.5971]], "relaxed_in": "r²SCAN", "starting_structure": "a guess, made by putting other elements into a structure that a learned potential had relaxed, and scaling its cell"}, "values": {"mean_charges_e": {"Li": 0.87, "Ba": 1.29, "Re": 1.2, "N": -1.7}, "mean_basin_volumes_Å3": {"Li": 3.2, "Ba": 23.0, "Re": 16.5, "N": 17.9}}, "ground_state": {"method": "r²SCAN", "program": "our DFT code", "energy_above_hull_meV_per_atom": 0, "magnetic_order": "none"}, "notes_on_the_results": {"notes": ["The remaining notes are on the crystal's structure and ground state.", "At its size, the gap in r²SCAN is typically 20 to 40% too narrow, by our tests, and can be under half the real one."]}, "run_times": {"this_property": ["Our DFT code, r²SCAN single point with Bader charges (16 atoms, 196 k-points): 20 s on 4 vCPUs (Intel Xeon)."]}}